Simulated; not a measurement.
{"title": "Ordered monolayers of R–PO(OH)₂ (R = phenyl) on bare Ta(110)", "method": "Plane-wave PAW DFT in VASP 6.6.1, at 0 K with no vibrations. rev-vdW-DF2 relaxed the structures, and r²SCAN+rVV10, optB88-vdW and BEEF-vdW are single points on those. The three vdW-DFs use VASP's recommended PAW datasets at 500 eV, and r²SCAN+rVV10 harder ones at 600 eV. The single points have real-space projectors, a dipole correction and on a metal a finer mesh of k-points than the relaxations. Smearing is Gaussian, of 0.15 eV on a metal and otherwise 0.03, and energies are extrapolated to none. At each density, rigid molecules with extended chains were packed from random starts, the learned potential PET-MAD-S with D3 relaxed and varied the best of those, and DFT relaxed the lowest few. The free molecule is the lowest of up to four conformers, with its chain extended. A second search on the potential began from the lowest arrangements of the heads and their protons that it had found with ethyl tails. Further searches started with a ring lying flat on the face, and at each density also with an upright molecule beside it. That one was free to leave the face.", "known_errors": "This kind of calculation missed our marks against measured monolayers, each of which was compared at its measured density, or else at the one with the lowest energy per molecule. For 33 layers the change of work function was off by 0.5 to 0.6 eV (69 to 87%, by the functional), mostly too negative, which is about as poor as guessing one value. Only 8 of those were measured from a clean face, and there rev-vdW-DF2 was off by 0.4 eV (56%). The tilts of 22 were off by 23° (109%), mostly too large. The thicknesses of 13 were off by 18%, and the densities of 18 by 19%, both mostly too small. The energies are unchecked. A second, harder search of 55 random layers found a packing over 0.1 eV lower for 3 of them, by up to 0.3 eV (16%). It moved their changes of work function, which depend strongly on the packing, by about 0.14 eV (12%) on average, and by up to 1.6 eV. Finer k-points moved 16 layers' energies by at most 0.02 eV (0.3% on average). The layer is a perfect crystal with at most three molecules in its cell, on a flat face. So small a cell can space the heads unevenly, which overstates a layer's crowding. A real layer has disordered chains, domains and pinholes, and may rebuild the face, as thiolates do on Cu, Ag and Au by binding adatoms. The search started from the stated form of the head, with acidic protons free to move, so another form may be lower. No barrier to forming the layer, or to its falling apart, was calculated. The energies leave out the entropy that a gas loses on binding, and any solvent, so they don't by themselves say which density forms. ", "face": {"name": "bare Ta(110)", "made": "The slab was cut from the bulk crystal, with 4 atomic layers. The lowest 2 are held at the bulk's places. It keeps the lattice constants of r²SCAN+rVV10, and was relaxed again in each layer's own cell."}, "molecule": {"formula": "C₆H₇O₃P", "smiles": "OP(=O)(O)c1ccccc1", "R": "phenyl"}, "equation": "R–PO(OH)₂ → RPO₃H* + ½ H₂", "notation": "* marks what is on the face, and a negative energy is downhill from the clean face and the gas. A tilt is from the face's normal, and the thickness runs from the clean face's highest atom to each molecule's highest, both other than H, and is averaged over the cell's molecules. The change of work function is that of the vacuum level over the face, against that under the slab.", "layers": [{"molecules_per_nm²": 5.21, "area_per_molecule_Å²": 19.2, "molecules_in_the_cell": 2, "k_points": "6×8", "energy_of_the_equation_per_molecule_eV": {"rev-vdW-DF2": -3.07, "r²SCAN+rVV10": -3.45, "optB88-vdW": -3.09, "BEEF-vdW": -2.34}, "energy_per_area_in_rev-vdW-DF2_eV_per_nm²": -16.0, "change_of_work_function_eV": {"rev-vdW-DF2": -0.66, "r²SCAN+rVV10": -0.79, "optB88-vdW": -0.61, "BEEF-vdW": -0.53}, "work_function_of_the_clean_slab_eV": {"rev-vdW-DF2": 5.02, "r²SCAN+rVV10": 5.02, "optB88-vdW": 4.99, "BEEF-vdW": 5.01}, "tilt_of_each_tail_degrees": [87, 36], "thickness_Å": 6.9, "each_molecule's_bonds_to_the_face_Å": ["O–Ta 2.07, O–Ta 2.08, O–Ta 2.11, C–Ta 2.23, C–Ta 2.28, C–Ta 2.37, C–Ta 2.37, C–Ta 2.44, C–Ta 2.49, C–Ta 2.52, C–Ta 2.52, C–Ta 2.56, C–Ta 2.59", "none"], "packings_relaxed_with_the_potential": 236, "DFT's_other_packings_above_it_eV_per_molecule": [0.02, 0.15], "doubts": ["Some of these results are doubtful; see the notes after them."], "notes_on_the_results": {"doubts": ["Not every molecule has a bond to the face, going by distances.", "A ring has leant over, and binds the metal through its own carbons, so its values are unlike an upright layer's, which in BEEF-vdW is often the lower.", "A proton has passed between the cell's heads, which hold 0 and 2 acidic H, so the equation gives only their average form."]}}, {"molecules_per_nm²": 4.35, "area_per_molecule_Å²": 23.0, "molecules_in_the_cell": 2, "k_points": "6×7", "energy_of_the_equation_per_molecule_eV": {"rev-vdW-DF2": -3.61, "r²SCAN+rVV10": -4.08, "optB88-vdW": -3.64, "BEEF-vdW": -2.6}, "energy_per_area_in_rev-vdW-DF2_eV_per_nm²": -15.7, "change_of_work_function_eV": {"rev-vdW-DF2": -1.2, "r²SCAN+rVV10": -1.37, "optB88-vdW": -1.15, "BEEF-vdW": -1.12}, "work_function_of_the_clean_slab_eV": {"rev-vdW-DF2": 4.99, "r²SCAN+rVV10": 5.01, "optB88-vdW": 4.99, "BEEF-vdW": 5.01}, "tilt_of_each_tail_degrees": [87, 56], "thickness_Å": 5.3, "each_molecule's_bonds_to_the_face_Å": ["O–Ta 2.11, O–Ta 2.12, O–Ta 2.13, C–Ta 2.21, C–Ta 2.24, C–Ta 2.38, C–Ta 2.38, C–Ta 2.45, C–Ta 2.50, C–Ta 2.50, C–Ta 2.52, C–Ta 2.57, C–Ta 2.57", "O–Ta 2.22"], "packings_relaxed_with_the_potential": 234, "DFT's_other_packings_above_it_eV_per_molecule": [0.46], "doubts": ["Some of these results are doubtful; see the notes after them."], "notes_on_the_results": {"doubts": ["A ring has leant over, and binds the metal through its own carbons, so its values are unlike an upright layer's, which in BEEF-vdW is often the lower.", "A proton has passed between the cell's heads, which hold 0 and 2 acidic H, so the equation gives only their average form."]}}, {"molecules_per_nm²": 3.72, "area_per_molecule_Å²": 26.8, "molecules_in_the_cell": 2, "k_points": "6×6", "energy_of_the_equation_per_molecule_eV": {"rev-vdW-DF2": -4.05, "r²SCAN+rVV10": -4.51, "optB88-vdW": -4.09, "BEEF-vdW": -3.15}, "energy_per_area_in_rev-vdW-DF2_eV_per_nm²": -15.1, "change_of_work_function_eV": {"rev-vdW-DF2": -0.99, "r²SCAN+rVV10": -1.14, "optB88-vdW": -0.93, "BEEF-vdW": -0.88}, "work_function_of_the_clean_slab_eV": {"rev-vdW-DF2": 4.99, "r²SCAN+rVV10": 5.02, "optB88-vdW": 4.99, "BEEF-vdW": 5.01}, "tilt_of_each_tail_degrees": [91, 51], "thickness_Å": 5.3, "each_molecule's_bonds_to_the_face_Å": ["O–Ta 2.13, O–Ta 2.15, C–Ta 2.21, C–Ta 2.22, O–Ta 2.26, C–Ta 2.37, C–Ta 2.44, C–Ta 2.46, C–Ta 2.49, C–Ta 2.50, C–Ta 2.51, C–Ta 2.51, C–Ta 2.53", "O–Ta 2.05"], "packings_relaxed_with_the_potential": 234, "doubts": ["Some of these results are doubtful; see the notes after them."], "notes_on_the_results": {"doubts": ["A ring has leant over, and binds the metal through its own carbons, so its values are unlike an upright layer's, which in BEEF-vdW is often the lower."]}}], "between_the_densities": {"molecules_per_nm²_with_the_lowest_energy_per_molecule": {"rev-vdW-DF2": 3.72, "r²SCAN+rVV10": 3.72, "optB88-vdW": 3.72, "BEEF-vdW": 3.72}, "one_density_is_within_0.05_eV_of_the_lowest_in_every_method": true, "energy_of_each_added_molecule_eV": {"from 3.72 to 4.35 per nm²": {"rev-vdW-DF2": -1.0, "r²SCAN+rVV10": -1.5, "optB88-vdW": -1.0, "BEEF-vdW": 0.7}, "from 4.35 to 5.21 per nm²": {"rev-vdW-DF2": -0.4, "r²SCAN+rVV10": -0.3, "optB88-vdW": -0.3, "BEEF-vdW": -1.0}}, "note": "An added molecule's energy is a small difference between two layers, which magnifies their errors several times."}, "structure_of_one_layer": {"molecules_per_nm²": 4.35, "cell_Å": [[-4.754, 5.379, 0.0], [-3.803, -5.379, 0.0], [0.0, 0.0, 36.0]], "atoms_Å": ["Ta -3.80 -1.34 1.00 held", "Ta -2.85 0.00 3.33 held", "Ta -1.91 1.34 5.61", "Ta -4.77 -2.73 8.03", "Ta -4.75 1.34 1.00 held", "Ta -3.80 2.69 3.33 held", "Ta -6.65 -1.34 5.61", "Ta -5.68 -0.06 7.92", "Ta -0.95 -1.34 1.00 held", "Ta 0.00 0.00 3.33 held", "Ta -2.87 -4.06 5.67", "Ta -2.02 -2.67 7.91", "Ta -1.90 1.34 1.00 held", "Ta -4.75 -2.69 3.33 held", "Ta -3.79 -1.35 5.64", "Ta -2.81 -0.02 8.01", "Ta -6.66 -1.34 1.00 held", "Ta -5.70 0.00 3.33 held", "Ta -4.76 1.36 5.67", "Ta -3.75 2.78 7.92", "Ta -2.85 -4.03 1.00 held", "Ta -1.90 -2.69 3.33 held", "Ta -0.93 -1.34 5.68", "Ta -0.04 -0.02 8.27", "O -3.95 2.60 10.03", "P -4.89 1.45 10.44", "O -6.11 1.39 9.42", "O -5.37 1.60 11.88", "C -4.27 -0.08 9.98", "C -2.87 -0.26 10.21", "C -2.40 -1.59 10.00", "C -3.36 -2.69 10.10", "C -4.75 -2.49 10.26", "C -5.27 -1.19 9.96", "H -5.30 3.00 12.33", "H -2.32 0.46 10.80", "H -1.40 -1.78 10.39", "H -2.99 -3.60 10.52", "H -5.37 -3.21 10.79", "H -6.26 -1.00 10.37", "O -5.40 3.98 12.65", "P -4.65 5.19 12.03", "O -4.73 5.26 10.49", "O -3.17 5.09 12.52", "C -5.42 6.55 12.93", "C -4.66 7.64 13.35", "C -5.24 8.65 14.12", "C -6.58 8.56 14.48", "C -7.35 7.47 14.07", "C -6.77 6.46 13.30", "H -2.52 5.85 12.29", "H -3.60 7.72 13.08", "H -4.63 9.49 14.46", "H -7.04 9.35 15.08", "H -8.41 7.40 14.34", "H -7.37 5.60 13.00"]}, "run_times": ["rev-vdW-DF2 relaxation of a molecule in VASP, with the learned potential PET-MAD-S choosing the steps, 2 runs (17 atoms): 363 to 450 s each on 32 vCPUs (AMD EPYC, Intel Xeon).", "single points of a molecule in VASP, in rev-vdW-DF2, optB88-vdW, BEEF-vdW (17 atoms): 207 s on 32 vCPUs (Intel Xeon).", "single points of a molecule in VASP, in r²SCAN+rVV10 (17 atoms): 248 s on 32 vCPUs (AMD EPYC).", "rev-vdW-DF2 relaxation of a molecule in VASP, with the learned potential PET-MAD-S choosing the steps (2 atoms): 160 s on 8 vCPUs (AMD EPYC).", "single points of a molecule in VASP, in rev-vdW-DF2, optB88-vdW, BEEF-vdW (2 atoms): 206 s on 8 vCPUs (AMD EPYC).", "single points of a molecule in VASP, in r²SCAN+rVV10 (2 atoms): 183 s on 8 vCPUs (AMD EPYC).", "search over packings with the learned potential PET-MAD-S and D3, 24 runs (44 to 60 atoms): 200 to 639 s each on 32 vCPUs (AMD EPYC, Intel Xeon).", "rev-vdW-DF2 relaxation in VASP, with the learned potential PET-MAD-S choosing the steps, 13 runs (52 to 60 atoms): 873 to 3,966 s each on 32 vCPUs (AMD EPYC, Intel Xeon).", "rev-vdW-DF2 relaxation in VASP, with the learned potential PET-MAD-S choosing the steps, 11 runs (20 to 28 atoms): 721 to 2,717 s each on 16 vCPUs (AMD EPYC, Intel Xeon).", "single points in VASP, in rev-vdW-DF2, optB88-vdW, BEEF-vdW, 3 runs (52 to 60 atoms): 2,377 to 2,862 s each on 32 vCPUs (AMD EPYC).", "single points in VASP, in r²SCAN+rVV10, 6 runs (20 to 60 atoms): 3,004 to 6,266 s each on 32 vCPUs (AMD EPYC).", "single points in VASP, in rev-vdW-DF2, with spin, 3 runs (52 to 60 atoms): 688 to 1,035 s each on 32 vCPUs (AMD EPYC, Intel Xeon).", "single points in VASP, in rev-vdW-DF2, optB88-vdW, BEEF-vdW, 3 runs (20 to 28 atoms): 1,838 to 4,315 s each on 16 vCPUs (AMD EPYC)."]}